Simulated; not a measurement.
{"series": "Paramagnetic pairs with Mg on a site of Ti in tetragonal SrTiO₃, at the charge 0", "what_changes": "its partner (a small v is a vacancy)", "about": "These values are gathered from the members' own records, and the series may have further members that aren't given here. A pair of members is compared in the methods that have both. The methods disagree on it if two put it in opposite orders, each by more than any stated margin, and it's otherwise too close to tell if one is within that margin. Signs are counted likewise. A percentage is null where the mean size is within the margin. Agreement between methods doesn't show that they're right.", "quantities": [{"quantity": "the principal hyperfine coupling of ¹⁷O, for the shell and along the axis where it's largest in HSE06, in MHz", "methods_and_checks": ["These are calculated by DFT in VASP, in HSE06, a dielectric-dependent PBE0, r²SCAN and PBEsol, all at HSE06's static structure, with no spin–orbit coupling. Even in the hybrids, a small isotropic part can be off by tens of per cent or more for that reason, as each record's tests on radicals show. Each cell has one k-point. For the same spin density a coupling goes as 1/S. Against measured couplings, HSE06's median error in size was 7% for nuclei other than transition-metal guests' own, which passed our check, and 39% for those, which missed it: d³ and d⁵ ions were too small, and the d⁷ and d⁸ ions of Co, Ni and Cu too large."], "members": [{"member": "F_O, S = 1/2", "note": "on site 1 of O's 2 kinds (4 Sr and 2 Ti at a mean 2.49 Å in the crystal); its own record has a further note; never the lowest charge", "HSE06": -259.0, "DD-PBE0": -232.0, "r²SCAN": -238.0, "PBEsol": -139.0}, {"member": "H_i, S = 1/2", "note": "its own record has a further note; never the lowest charge", "HSE06": -263.0, "DD-PBE0": -238.0, "r²SCAN": -249.0, "PBEsol": -146.0}], "agreement": {"margin": 1.0, "all methods": {"on_each_member's_sign": {"agree": 2, "disagree": 0}, "on_each_pair's_order": {"agree": 1, "disagree": 0}}, "DD-PBE0 against HSE06": {"on_each_member's_sign": {"agree": 2, "disagree": 0}, "on_each_pair's_order": {"agree": 1, "disagree": 0}, "mean_difference": 26.0, "mean_absolute_difference_as_percent_of_the_mean_size": 10.0, "mean_absolute_difference_in_changes_between_members_as_percent_of_their_mean_size": 50.0}, "r²SCAN against HSE06": {"on_each_member's_sign": {"agree": 2, "disagree": 0}, "on_each_pair's_order": {"agree": 1, "disagree": 0}, "mean_difference": 17.5, "mean_absolute_difference_as_percent_of_the_mean_size": 6.7, "mean_absolute_difference_in_changes_between_members_as_percent_of_their_mean_size": 175.0}, "PBEsol against HSE06": {"on_each_member's_sign": {"agree": 2, "disagree": 0}, "on_each_pair's_order": {"agree": 1, "disagree": 0}, "mean_difference": 118.0, "mean_absolute_difference_as_percent_of_the_mean_size": 45.4, "mean_absolute_difference_in_changes_between_members_as_percent_of_their_mean_size": 75.0}}}, {"quantity": "the principal hyperfine coupling of ⁸⁷Sr, for the shell and along the axis where it's largest in HSE06, in MHz", "methods_and_checks": ["These are calculated by DFT in VASP, in HSE06, a dielectric-dependent PBE0, r²SCAN and PBEsol, all at HSE06's static structure, with no spin–orbit coupling. Even in the hybrids, a small isotropic part can be off by tens of per cent or more for that reason, as each record's tests on radicals show. Each cell has one k-point. For the same spin density a coupling goes as 1/S. Against measured couplings, HSE06's median error in size was 7% for nuclei other than transition-metal guests' own, which passed our check, and 39% for those, which missed it: d³ and d⁵ ions were too small, and the d⁷ and d⁸ ions of Co, Ni and Cu too large."], "members": [{"member": "F_O, S = 1/2", "note": "on site 1 of O's 2 kinds (4 Sr and 2 Ti at a mean 2.49 Å in the crystal); its own record has a further note; never the lowest charge", "HSE06": 3.99, "DD-PBE0": 3.97, "r²SCAN": 4.14, "PBEsol": 2.5}, {"member": "H_i, S = 1/2", "note": "its own record has a further note; never the lowest charge", "HSE06": 3.68, "DD-PBE0": 3.71, "r²SCAN": 4.26, "PBEsol": 2.57}], "agreement": {"margin": 1.0, "all methods": {"on_each_member's_sign": {"agree": 2, "disagree": 0}, "on_each_pair's_order": {"agree": 0, "disagree": 0, "too_close_to_tell": 1}}, "DD-PBE0 against HSE06": {"on_each_member's_sign": {"agree": 2, "disagree": 0}, "on_each_pair's_order": {"agree": 0, "disagree": 0, "too_close_to_tell": 1}, "mean_difference": 0.005, "mean_absolute_difference_as_percent_of_the_mean_size": 0.7, "mean_absolute_difference_in_changes_between_members_as_percent_of_their_mean_size": null}, "r²SCAN against HSE06": {"on_each_member's_sign": {"agree": 2, "disagree": 0}, "on_each_pair's_order": {"agree": 0, "disagree": 0, "too_close_to_tell": 1}, "mean_difference": 0.365, "mean_absolute_difference_as_percent_of_the_mean_size": 9.5, "mean_absolute_difference_in_changes_between_members_as_percent_of_their_mean_size": null}, "PBEsol against HSE06": {"on_each_member's_sign": {"agree": 2, "disagree": 0}, "on_each_pair's_order": {"agree": 0, "disagree": 0, "too_close_to_tell": 1}, "mean_difference": -1.3, "mean_absolute_difference_as_percent_of_the_mean_size": 33.9, "mean_absolute_difference_in_changes_between_members_as_percent_of_their_mean_size": null}}}, {"quantity": "the principal hyperfine coupling of ⁴⁷Ti, for the shell and along the axis where it's largest in HSE06, in MHz", "methods_and_checks": ["These are calculated by DFT in VASP, in HSE06, a dielectric-dependent PBE0, r²SCAN and PBEsol, all at HSE06's static structure, with no spin–orbit coupling. Even in the hybrids, a small isotropic part can be off by tens of per cent or more for that reason, as each record's tests on radicals show. Each cell has one k-point. For the same spin density a coupling goes as 1/S. Against measured couplings, HSE06's median error in size was 7% for nuclei other than transition-metal guests' own, which passed our check, and 39% for those, which missed it: d³ and d⁵ ions were too small, and the d⁷ and d⁸ ions of Co, Ni and Cu too large."], "members": [{"member": "F_O, S = 1/2", "note": "on site 1 of O's 2 kinds (4 Sr and 2 Ti at a mean 2.49 Å in the crystal); its own record has a further note; never the lowest charge", "HSE06": 4.26, "DD-PBE0": 3.84, "r²SCAN": 5.18, "PBEsol": 2.67}, {"member": "H_i, S = 1/2", "note": "its own record has a further note; never the lowest charge", "HSE06": 4.16, "DD-PBE0": 3.76, "r²SCAN": 5.24, "PBEsol": 2.66}], "agreement": {"margin": 1.0, "all methods": {"on_each_member's_sign": {"agree": 2, "disagree": 0}, "on_each_pair's_order": {"agree": 0, "disagree": 0, "too_close_to_tell": 1}}, "DD-PBE0 against HSE06": {"on_each_member's_sign": {"agree": 2, "disagree": 0}, "on_each_pair's_order": {"agree": 0, "disagree": 0, "too_close_to_tell": 1}, "mean_difference": -0.41, "mean_absolute_difference_as_percent_of_the_mean_size": 9.7, "mean_absolute_difference_in_changes_between_members_as_percent_of_their_mean_size": null}, "r²SCAN against HSE06": {"on_each_member's_sign": {"agree": 2, "disagree": 0}, "on_each_pair's_order": {"agree": 0, "disagree": 0, "too_close_to_tell": 1}, "mean_difference": 1.0, "mean_absolute_difference_as_percent_of_the_mean_size": 23.8, "mean_absolute_difference_in_changes_between_members_as_percent_of_their_mean_size": null}, "PBEsol against HSE06": {"on_each_member's_sign": {"agree": 2, "disagree": 0}, "on_each_pair's_order": {"agree": 0, "disagree": 0, "too_close_to_tell": 1}, "mean_difference": -1.54, "mean_absolute_difference_as_percent_of_the_mean_size": 36.7, "mean_absolute_difference_in_changes_between_members_as_percent_of_their_mean_size": null}}}]}